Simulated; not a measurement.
{"subject": "Segregation of Ag to the Σ17 (410)[001] symmetric tilt boundary of Cu (fcc)", "series": ["Guests at the Σ17 (410)[001] symmetric tilt boundary of Cu (fcc), in which the guest changes", "Ag at the grain boundaries of Cu (fcc), in which the boundary changes", "Ag at the Σ17 (410)[001] symmetric tilt boundary of fcc metals, in which the host changes"], "method": "Plane-wave PAW r²SCAN, at a cutoff of 450 eV, with no spin–orbit coupling, zero-point energy or entropy. The periodic cell has 162 sites and one guest for every 0.79 nm² of the boundary, 9.1 Å from its images. Its size is fixed, and its second boundary, whose atoms are held, is 12.0 Å away. The learned potential PET-MAD proposed forms at the boundary from 24 starts. r²SCAN relaxed 7 of those forms, mostly the likeliest to be lowest. The perfect crystal, in a cell of 108 sites, was searched likewise. The starts had the guest both on sites and in holes, and an atom that it replaces goes to the perfect crystal. A guest beside a vacancy wasn't tried, and a large one may lie lower there. Relaxations ran to 0.015 eV/Å, looser than the program's default, on 4 k-points with a Gaussian smearing of 0.25 eV. Each energy is a single point on 32 k-points, at a smearing of 0.15 eV, with a search for lower electronic states, extrapolated to no smearing. In those the program solves a few k-points and interpolates to the rest, which isn't its default, and the search's trials take a coarser mesh. The other cells' meshes are about as dense. The other methods are such single points on r²SCAN's lowest structures, scaled to their own volume of Cu: PBEsol (360 eV, lengths × 0.9964) and RPBE (360 eV, lengths × 1.0269). Neighbours are an element's atoms up to 1.25 times as far as its nearest. A segregation energy is a form's energy less that of the guest's lowest form in the perfect crystal, so a negative one means that the boundary binds it. Whether the guest would dissolve or precipitate isn't tested.", "known_errors": "In our tests on 14 cases in metals, twice the area moved the lowest segregation energy by 0.04 eV on average (6% of the mean size, and at most 0.20 eV), and the change in the work of separation by 0.05 eV on average (5% of the mean size, and at most 0.39 eV). Harder searches on other potentials found a form over 0.05 eV lower, in the bulk or at the boundary, in none of 40 random cases, and on the faces in 1 of 40.", "lab_check": "This sort missed its lab check, of segregation energies in metals. Differences between guests' enthalpies in one metal were off by 0.43 eV, or 139% of their measured size. The median of three of our higher-energy boundaries stood for a polycrystal. Ours is the lowest site's energy at 0 K, while a measurement is made hot, and averages over many sites.", "clean_boundary": {"method": "r²SCAN", "crystal": "fcc", "sigma": 17, "disorientation_deg": 28.07, "energy_J_m2": 0.984, "excess_volume_A": 0.25, "work_of_separation_J_m2": 2.79, "roomiest_hole_radius_A": 2.03, "roomiest_hole_radius_in_the_bulk_A": 1.79, "repeat_in_coincidence_cells": 1, "found_by": "A search of 1,750 trials on interatomic potentials, ranked by the learned PET-MAD, varied the grains' slide, the boundary's number of atoms and its repeat, at the crystal's composition. r²SCAN relaxed the lowest candidates, and this is the lowest of those that ended soundly, or the simplest that ties with it."}, "in_the_perfect_crystal": [{"form": "in place of Cu", "r²SCAN": {"site_without_the_guest": {"neighbours": "12 Cu at a mean 2.53 Å", "Voronoi_volume_A3": 11.4}, "guest_to_neighbours_A": {"Cu": [2.59, 2.59, 2.59, 2.59, 2.59, 2.59, 2.59, 2.59, 2.59, 2.59, 2.59, 2.59]}, "guest_Voronoi_volume_A3": 12.3, "largest_move_of_the_host_A": 0.06, "guest_Bader_charge_e": -0.17}}], "at_the_boundary": [{"form": "in place of Cu, on the plane (the roomiest site)", "such_places_per_nm2": 3.79, "r²SCAN": {"site_without_the_guest": {"neighbours": "14 Cu at a mean 2.78 Å", "Voronoi_volume_A3": 14.5}, "guest_to_neighbours_A": {"Cu": [2.65, 2.65, 2.69, 2.7, 2.7, 2.7, 2.89, 2.89, 2.92, 2.92, 2.92, 2.92, 2.95, 2.95]}, "guest_Voronoi_volume_A3": 15.2, "largest_move_of_the_host_A": 0.08, "guest_Bader_charge_e": -0.02, "segregation_energy_eV": -0.87}}, {"form": "in place of Cu, on the plane", "such_places_per_nm2": 3.79, "r²SCAN": {"site_without_the_guest": {"neighbours": "12 Cu at a mean 2.58 Å", "Voronoi_volume_A3": 12.3}, "guest_to_neighbours_A": {"Cu": [2.59, 2.59, 2.64, 2.64, 2.68, 2.68, 2.7, 2.7, 2.7, 2.7, 2.83, 2.83]}, "guest_Voronoi_volume_A3": 13.8, "largest_move_of_the_host_A": 0.23, "guest_Bader_charge_e": -0.13, "segregation_energy_eV": -0.44}}, {"form": "on a site of Cu, whose atom it has pushed into a hole, on the plane", "such_places_per_nm2": 3.79, "r²SCAN": {"site_without_the_guest": {"neighbours": "14 Cu at a mean 2.78 Å", "Voronoi_volume_A3": 14.5}, "guest_off_that_site_A": 0.42, "guest_to_neighbours_A": {"Cu": [2.39, 2.5, 2.5, 2.67, 2.67, 2.89, 2.89, 2.89, 2.89]}, "guest_Voronoi_volume_A3": 14.4, "largest_move_of_the_host_but_for_the_pushed_atom_A": 0.24, "guest_Bader_charge_e": -0.05, "segregation_energy_eV": -0.23}}, {"form": "in place of Cu, 2.2 Å from the plane", "such_places_per_nm2": 7.59, "r²SCAN": {"site_without_the_guest": {"neighbours": "12 Cu at a mean 2.58 Å", "Voronoi_volume_A3": 11.9}, "guest_to_neighbours_A": {"Cu": [2.45, 2.52, 2.52, 2.58, 2.61, 2.61, 2.65, 2.69, 2.7, 2.73, 2.93, 2.93]}, "guest_Voronoi_volume_A3": 13.2, "largest_move_of_the_host_A": 0.17, "guest_Bader_charge_e": -0.17, "segregation_energy_eV": -0.19}}, {"form": "in place of Cu, 1.1 Å from the plane", "such_places_per_nm2": 7.59, "r²SCAN": {"site_without_the_guest": {"neighbours": "10 Cu at a mean 2.48 Å", "Voronoi_volume_A3": 11.9}, "guest_to_neighbours_A": {"Cu": [2.4, 2.45, 2.55, 2.55, 2.57, 2.67, 2.71, 2.71, 2.72, 2.72]}, "guest_Voronoi_volume_A3": 13.8, "largest_move_of_the_host_A": 0.33, "guest_Bader_charge_e": -0.17, "segregation_energy_eV": -0.14}}, {"form": "in place of Cu, 1.9 Å from the plane", "such_places_per_nm2": 7.59, "r²SCAN": {"site_without_the_guest": {"neighbours": "12 Cu at a mean 2.56 Å", "Voronoi_volume_A3": 11.7}, "guest_to_neighbours_A": {"Cu": [2.47, 2.51, 2.51, 2.56, 2.63, 2.63, 2.67, 2.67, 2.69, 2.7, 2.75, 2.87]}, "guest_Voronoi_volume_A3": 12.9, "largest_move_of_the_host_A": 0.21, "guest_Bader_charge_e": -0.16, "segregation_energy_eV": -0.12}}, {"form": "in place of Cu, on the plane (the tightest site)", "such_places_per_nm2": 3.79, "r²SCAN": {"site_without_the_guest": {"neighbours": "10 Cu at a mean 2.42 Å", "Voronoi_volume_A3": 10.8}, "guest_to_neighbours_A": {"Cu": [2.46, 2.46, 2.48, 2.49, 2.49, 2.49, 2.51, 2.52, 2.63, 2.63]}, "guest_Voronoi_volume_A3": 12.1, "largest_move_of_the_host_A": 0.12, "guest_Bader_charge_e": -0.24, "segregation_energy_eV": 0.32}}], "lowest_form": {"segregation_energy_eV": {"r²SCAN": -0.87, "PBEsol": -0.84, "RPBE": -0.73}, "agreement": "The methods agree on the sign. In r²SCAN, PBEsol and RPBE the boundary binds the guest. They span 0.14 eV, or 16% of the largest."}, "cohesion": {"method": "The cell is parted at the weakest cut that was found for the clean boundary (others may be as weak) by 13 Å of vacuum, with a dipole correction, and relaxed. The change in the work of separation is the guest's energy on the faces less that in its lowest form at the boundary (Rice and Wang's measure), so a positive one strengthens it and a negative one embrittles it. This is ideal brittle parting, with no plasticity, and it matters only as far as the guest gathers there. r²SCAN relaxed 3 of the potential's forms on the faces.", "lab_check": "This sort passed its lab check, of the sign of a guest's effect on cohesion in metals. Most of those measurements are loose, and the size of the change is unchecked.", "with_the_guest_in_its_lowest_form_on_or_just_under_either_face": {"form": "in place of Cu, 0.3 Å beyond the outermost plane of a face", "r²SCAN": {"site_without_the_guest": {"neighbours": "6 Cu at a mean 2.46 Å"}, "guest_off_that_site_A": 0.33, "guest_to_neighbours_A": {"Cu": [2.63, 2.63, 2.63, 2.63, 2.66, 2.67]}, "largest_move_of_the_host_A": 0.09, "guest_Bader_charge_e": -0.05, "change_in_work_function_eV": -0.08, "segregation_energy_eV": -0.86}, "change_in_work_of_separation_eV_per_guest": {"r²SCAN": 0.01, "PBEsol": 0.06, "RPBE": -0.03}, "at_this_coverage": {"r²SCAN": {"J_m2": 0.0, "percent_of_the_clean_work": 0.1}}, "agreement": "In PBEsol it raises the work of separation of the boundary. In r²SCAN and RPBE the value is within 0.05 eV of zero. They span 0.09 eV, or 150% of the largest."}, "with_the_guest_left_where_that_cut_finds_it": {"form": "in place of Cu, 0.4 Å beneath the outermost plane of a face, though open to the vacuum", "r²SCAN": {"site_without_the_guest": {"neighbours": "8 Cu at a mean 2.50 Å"}, "guest_off_that_site_A": 0.37, "guest_to_neighbours_A": {"Cu": [2.61, 2.61, 2.62, 2.62, 2.72, 2.73, 2.73, 2.73]}, "largest_move_of_the_host_A": 0.1, "guest_Bader_charge_e": -0.07, "change_in_work_function_eV": -0.02, "segregation_energy_eV": -0.72}, "change_in_work_of_separation_eV_per_guest": {"r²SCAN": 0.15, "PBEsol": 0.18, "RPBE": 0.11}, "at_this_coverage": {"r²SCAN": {"J_m2": 0.03, "percent_of_the_clean_work": 1.1}}, "agreement": "The methods agree on the sign. In r²SCAN, PBEsol and RPBE it raises the work of this parting, which isn't the easiest. They span 0.07 eV, or 39% of the largest."}}, "structure": {"about": "The lowest form at the boundary, relaxed in r²SCAN, in Å, from the guest outwards. The boundary is normal to z.", "cell": [[5.363, -7.371, 0.0], [5.363, 7.371, 0.0], [0.0, 0.0, 23.923]], "atoms": "Ag 0.00 0.00 0.00; Cu -1.84 -1.91 0.00; Cu 1.84 -1.91 0.00; Cu -1.85 1.57 1.17; Cu -1.85 1.57 -1.17; Cu 1.85 1.57 1.17; Cu 1.85 1.57 -1.17; Cu 0.00 -2.20 -1.87; Cu 0.00 -2.20 1.87; Cu -1.81 -0.58 -2.21; Cu 1.81 -0.58 -2.21; Cu -1.81 -0.58 2.21; Cu 1.81 -0.58 2.21; Cu 0.00 1.13 2.73; Cu 0.00 1.13 -2.73; Cu -3.60 -0.03 0.00; Cu 3.60 -0.03 0.00; Cu 0.00 3.32 1.53; Cu 0.00 3.32 -1.54; Cu 0.00 -3.66 0.00; Cu -1.78 3.69 0.00; Cu 1.78 3.68 0.00; Cu 0.00 -0.99 4.03; Cu 0.00 -0.98 -4.03; Cu -3.59 -2.21 -1.86; Cu 3.59 -2.21 1.86; Cu -3.59 -2.21 1.86; Cu 3.59 -2.21 -1.86; Cu -1.78 -4.02 1.54; Cu 1.78 -4.02 1.54; Cu -1.78 -4.02 -1.54; Cu 1.78 -4.02 -1.54; Cu -3.60 1.13 -2.76; Cu 3.60 1.13 2.76; Cu -3.60 1.13 2.76; Cu 3.60 1.13 -2.76; Cu 1.79 2.94 3.22; Cu -1.79 2.94 3.22; Cu -1.79 2.94 -3.22; Cu 1.79 2.94 -3.22; Cu 1.79 0.73 4.44; Cu 1.79 0.73 -4.44; Cu -1.79 0.73 4.44; Cu -1.79 0.73 -4.44; Cu 1.79 -2.69 -3.63; Cu -1.79 -2.69 -3.63; Cu 1.79 -2.69 3.63; Cu -1.79 -2.69 3.63; Cu 0.00 -4.43 -3.22; Cu 0.00 -4.43 3.22; Cu 0.00 5.48 0.00; Cu 3.58 -0.99 4.03; Cu 3.58 -0.99 -4.03; Cu -3.58 -0.99 -4.03; Cu -3.58 -0.99 4.03; Cu 0.00 2.48 -4.90; Cu 0.00 2.48 4.90; Cu 0.00 4.68 3.62; Cu 0.00 4.68 -3.62; Cu 0.00 -5.80 -1.15; Cu 0.00 -5.81 1.15; Cu 0.00 0.31 -6.19; Cu 0.00 0.31 6.19; Cu 0.00 -3.14 -5.36; Cu 0.00 -3.14 5.36; Cu 1.79 -1.41 -5.78; Cu 1.79 -1.41 5.78; Cu -1.79 -1.41 -5.78; Cu -1.79 -1.41 5.78; Cu 1.78 4.23 5.36; Cu 1.78 4.23 -5.36; Cu -1.79 4.23 5.36; Cu -1.79 4.23 -5.36; Cu 0.00 6.79 2.20; Cu 0.00 6.80 -2.19; Cu 1.78 2.03 -6.61; Cu 1.78 2.04 6.61; Cu -1.79 2.03 -6.61; Cu -1.79 2.04 6.61; Cu 1.79 -4.89 -4.91; Cu 1.78 -4.89 4.91; Cu -1.79 -4.89 -4.91; Cu 3.57 0.31 -6.19; Cu 3.57 0.31 6.19; Cu -1.79 -4.89 4.91; Cu -3.58 0.31 -6.19; Cu -3.58 0.31 6.19; Cu -0.01 -1.83 -7.53; Cu -0.01 -1.83 7.53; Cu 0.00 -6.64 -4.46; Cu 0.00 -6.64 4.46; Cu -0.01 3.78 -7.07; Cu -0.01 3.78 7.07; Cu 1.78 -3.58 -7.07; Cu 1.78 -3.59 7.07; Cu -1.79 -3.58 -7.07; Cu -1.79 -3.59 7.07; Cu 1.78 -0.12 -7.94; Cu 1.78 -0.12 7.94; Cu -1.79 -0.12 -7.94; Cu -1.79 -0.12 7.94; Cu 0.00 5.96 -5.79; Cu 0.00 5.96 5.79; Cu 0.00 -5.33 -6.62; Cu 0.00 -5.33 6.62; Cu -0.01 1.58 -8.35; Cu -0.01 1.58 8.35; Cu 3.57 -1.83 -7.53; Cu 3.57 -1.83 7.53; Cu -3.58 -1.83 -7.53; Cu -3.58 -1.83 7.53; Cu 3.57 1.58 -8.35; Cu 3.57 1.58 8.35; Cu -3.58 1.58 -8.35; Cu -3.58 1.58 8.35; Cu 1.78 3.33 -8.76; Cu 1.78 3.33 8.76; Cu -1.79 3.33 -8.76; Cu -1.79 3.33 8.76; Cu -0.01 -4.04 -8.76; Cu -0.01 -4.04 8.76; Cu 1.78 -2.23 -9.23; Cu 1.78 -2.23 9.23; Cu -1.80 -2.23 -9.23; Cu -1.80 -2.23 9.23; Cu -0.01 -0.53 -9.77; Cu -0.01 -0.52 9.77; Cu 1.78 1.09 -10.11; Cu 1.78 1.09 10.11; Cu -1.80 1.09 -10.11; Cu -1.80 1.09 10.11; Cu 3.57 -0.53 -9.77; Cu 3.57 -0.52 9.77; Cu -3.58 -0.53 -9.77; Cu -3.58 -0.52 9.77; Cu -0.01 5.14 -9.23; Cu -0.01 5.14 9.23; Cu -0.01 7.25 -7.94; Cu -0.01 7.26 7.94; Cu -0.01 2.93 -10.43; Cu -0.01 2.93 10.43; Cu -0.01 -2.66 -10.81; Cu -0.01 -2.66 10.81; Cu 1.78 -4.44 -10.43; Cu 1.78 -4.44 10.43; Cu -1.80 -4.44 -10.43; Cu -1.80 -4.44 10.43; Cu -0.01 -6.28 -10.11; Cu -0.01 -6.28 10.11; Cu 1.78 4.71 -10.81; Cu -1.80 4.71 -10.81; Cu 1.78 4.71 10.81; Cu -1.80 4.71 10.81; Cu -0.01 0.77 -11.96; Cu 1.78 -1.08 -11.96; Cu -1.80 -1.08 -11.96; Cu 1.78 2.57 -11.96; Cu -1.80 2.57 -11.96; Cu 3.57 0.77 -11.96; Cu -3.58 0.77 -11.96; Cu -0.01 -4.80 -11.96; Cu -0.01 6.29 -11.96"}, "run_times": ["relaxations with the learned potential PET-MAD, which propose the guest's sites, 3 runs (108 to 162 atoms): 132 to 341 s each on 16 vCPUs (AMD EPYC).", "r²SCAN relaxation, 13 runs (108 to 163 atoms): 87 to 1,004 s each on 8 vCPUs (AMD EPYC, Intel Xeon).", "r²SCAN single point, with a search for lower electronic states, in the DFT code, 8 runs (108 to 163 atoms): 354 to 1,773 s each on 16 vCPUs (AMD EPYC, AMD EPYC 9755, Intel Xeon).", "r²SCAN single point, with a search for lower electronic states, in the DFT code, 3 runs (108 to 162 atoms): 40 to 83 s each on one H200.", "PBEsol stresses of the perfect crystal, for its lattice, in the DFT code (1 atoms): 4 s on 16 vCPUs (AMD EPYC).", "PBEsol single point, with a search for lower electronic states, in the DFT code, 2 runs (108 atoms): 292 to 319 s each on 8 vCPUs (AMD EPYC).", "RPBE stresses of the perfect crystal, for its lattice, in the DFT code (1 atoms): 5 s on 16 vCPUs (AMD EPYC).", "RPBE single point, with a search for lower electronic states, in the DFT code, 2 runs (108 atoms): 348 to 466 s each on 8 vCPUs (AMD EPYC).", "PBEsol single point, with a search for lower electronic states, in the DFT code, 2 runs (162 atoms): 546 to 1,689 s each on 16 vCPUs (AMD EPYC, Intel Xeon).", "RPBE single point, with a search for lower electronic states, in the DFT code, 2 runs (162 atoms): 647 to 756 s each on 16 vCPUs (AMD EPYC, Intel Xeon).", "r²SCAN relaxation (162 atoms): 13 s on one H200.", "r²SCAN relaxation, 4 runs (162 to 163 atoms): 221 to 330 s each on 16 vCPUs (AMD EPYC, Intel Xeon).", "r²SCAN single point, with a search for lower electronic states, in the DFT code, 3 runs (162 to 163 atoms): 73 to 76 s each on one H100.", "PBEsol single point, with a search for lower electronic states, in the DFT code, 2 runs (162 atoms): 31 to 32 s each on one H100.", "PBEsol single point, with a search for lower electronic states, in the DFT code (162 atoms): 30 s on one H200.", "RPBE single point, with a search for lower electronic states, in the DFT code, 2 runs (162 atoms): 39 to 45 s each on one H100.", "RPBE single point, with a search for lower electronic states, in the DFT code (162 atoms): 32 s on one H200."]}